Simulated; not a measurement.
{"series": "The size of Ge on a site of Zn in crystals with a gap, at the charge +2", "what_changes": "the host", "about": "These values are gathered from the members' own records, and the series may have further members that aren't given here. A pair of members is compared in the methods that have both. The methods disagree on it if two put it in opposite orders, each by more than any stated margin, and it's otherwise too close to tell if one is within that margin. Signs are counted likewise. A percentage is null where the mean size is within the margin. Agreement between methods doesn't show that they're right.", "quantities": [{"quantity": "the relaxation volume with the Fermi level tied to the conduction band's edge, in Å³", "methods_and_checks": ["Plane-wave PAW DFT, from supercells' stresses, with each method on its own lattice. Against measurements, and as a share of their mean size, HSE06 missed the volumes of 12 dopants in Si, Ge, GaAs and diamond by 20% on average, the pressure shifts of 16 levels in Si, Ge, GaAs and InP by 19%, and the traceless dipoles of 6 defects in Si and diamond by 26%, with every clear sign right. Most of those levels' shifts are largely the band's own. No other host was checked, and so no oxide or nitride."], "members": [{"member": "wurtzite ZnO", "HSE06": 10.9, "DD-r²SCAN": 10.3, "r²SCAN": 9.8}, {"member": "zinc-blende ZnS", "HSE06": 30.5, "DD-r²SCAN": 29.7, "r²SCAN": 29.6}, {"member": "zinc-blende ZnSe", "HSE06": 34.8, "DD-r²SCAN": 33.9, "r²SCAN": 33.4}, {"member": "zinc-blende ZnTe", "HSE06": 49.9, "DD-r²SCAN": 48.6, "r²SCAN": 47.9}], "agreement": {"margin": 0.7, "all methods": {"on_each_member's_sign": {"agree": 4, "disagree": 0}, "on_each_pair's_order": {"agree": 6, "disagree": 0}}, "DD-r²SCAN against HSE06": {"on_each_member's_sign": {"agree": 4, "disagree": 0}, "on_each_pair's_order": {"agree": 6, "disagree": 0}, "mean_difference": -0.9, "mean_absolute_difference_as_percent_of_the_mean_size": 2.9, "mean_absolute_difference_in_changes_between_members_as_percent_of_their_mean_size": 1.8}, "r²SCAN against HSE06": {"on_each_member's_sign": {"agree": 4, "disagree": 0}, "on_each_pair's_order": {"agree": 6, "disagree": 0}, "mean_difference": -1.35, "mean_absolute_difference_as_percent_of_the_mean_size": 4.3, "mean_absolute_difference_in_changes_between_members_as_percent_of_their_mean_size": 3.0}}}]}